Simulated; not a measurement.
{"title": "Cl dissolved in Ir, between its sites and at its vacancies", "series": ["Cl in elemental metals, at vacancies", "Cl in elemental metals, between the sites", "Light impurities in Ir, at vacancies", "Light impurities in Ir, between the sites"], "method": "Plane-wave PAW DFT in VASP 6.6.1, in a neutral periodic cell of the ideal crystal, of fixed size, with no spin–orbit coupling. The supercells have no spin, though PBEsol tested the guest's main structures for a moment. The learned potentials PET-OMat-S 1.0 and PET-MAD-S 1.6 proposed structures and shaped the optimiser's steps, and give none of the values. r²SCAN relaxed them with quicker settings: a coarse 2×2×2 k-mesh, a smearing of 0.2 eV, a cutoff of 400 eV, and softer PAW datasets, some with fewer semicore shells. Those also gave the guest's force constants, by central differences with the host held still. Its final energies are single points at 500 eV, with the recommended or harder datasets, on a 5×5×5 mesh in the coarse mesh's density (Harris's energy), extrapolated from a smearing of 0.1 eV to none. For those each structure was given any symmetry that it had within 0.1 Å, and stretched to those datasets' lattice, which was relaxed at 800 eV. r²SCAN+rVV10, PBEsol and RPBE gave single points at those structures on the coarse mesh, stretched to each one's own lattice (for r²SCAN+rVV10 only to first order, by the pressure), and take r²SCAN's correction for the mesh and its force constants. Each relaxed its own gases and elements.", "search": "Each potential relaxed the guest from starts all over the crystal and within 2.8 Å of each vacancy, and shook the lowest forms. r²SCAN screened the unlike low ones by single points, and relaxed the likeliest. A lower form can be missed, and the guest meets no other defect or guest. Twenty random cases were searched again, harder and from another seed but with the same potentials. They gave no lower interstitial, and one trap that was 0.04 eV lower. ", "definitions": "A solution energy is that of putting one guest atom in the crystal, in the lowest form found, and is positive where that costs energy. It's static unless it has the zero-point energies, of the guest and the gas alone. At a vacancy the guest may take the empty site or lie beside it, and the removed atom joins the host. A binding energy is that gained when an interstitial guest meets a vacancy that is already there. A solubility is the guests per host atom in equilibrium with 1 bar of each named gas, for an ideal gas and guests that don't meet. Above about −2 it only says how far the guest's activity must fall for the solution to be dilute, and any compound that the guest forms with the host would cap it. Values at a temperature count the guest's own harmonic vibrations and its equivalent places, but not the host's vibrations, expansion, melting or changes of phase, which can be worth a decade or two. A relaxation volume is the defect's swelling of the crystal at a fixed shape: the rise in the cell's pressure times its volume, over the bulk modulus for an even scaling of the perfect crystal. A free crystal's can differ much where the crystal is anisotropic or its atoms shift under pressure, and a small one even in sign. The strain energy is roughly what the even swelling would release, and hasn't been taken off.", "known_errors": "We found no sound measurement for this sort of guest and host, so these values are unchecked. In tests, a still finer mesh moved solution and binding energies by up to 0.07 eV (6%) in eight cases, harder datasets at 600 eV by up to 0.04 eV (1%) in six, and a self-consistent density moved five solution energies by up to 0.03 eV (1%). Seventeen metals' vacancies were within 3% of a second program's. The fine mesh's own correction can be 0.6 eV (20 to 60%), so the other methods, which borrow it, aren't wholly independent. The cell's size wasn't tested. Relaxation volumes come from the coarse mesh, and were up to 12% off for five interstitials, and probably about 20% for copper's vacancy, though one doubtful test gave 50%.", "doubts": ["Some of these results are doubtful; see the notes after them."], "host": {"name": "Ir", "structure": "face-centred cubic", "space_group": "Fm-3m (225)", "r²SCAN lattice constants, Å": [3.853, 3.853, 3.853], "r²SCAN bulk modulus, under a uniform stretch with no relaxation, GPa": 378, "supercell": "108 sites, about 12 Å or more from their images"}, "forms": {"as an interstitial": {"solution energy, eV": {"from Cl₂ gas": {"static": {"r²SCAN": 8.26, "r²SCAN+rVV10": 8.23, "PBEsol": 8.25, "RPBE": 8.24}, "with zero-point energies": {"r²SCAN": 8.34, "r²SCAN+rVV10": 8.3, "PBEsol": 8.33, "RPBE": 8.32}}, "from HCl, leaving H₂": {"static": {"r²SCAN": 9.24, "r²SCAN+rVV10": 9.19, "PBEsol": 9.19, "RPBE": 9.15}, "with zero-point energies": {"r²SCAN": 9.28, "r²SCAN+rVV10": 9.24, "PBEsol": 9.24, "RPBE": 9.2}}}, "agreement": "r²SCAN, r²SCAN+rVV10, PBEsol and RPBE put the static solution energy from Cl₂ gas from 8.23 to 8.26 eV, a spread of 0% of r²SCAN's value.", "log₁₀ of the solubility in this form": {"under Cl₂": {"100 °C": {"r²SCAN": -117.4, "r²SCAN+rVV10": -116.9, "PBEsol": -117.2, "RPBE": -117.1}, "400 °C": {"r²SCAN": -67.3, "r²SCAN+rVV10": -67.0, "PBEsol": -67.3, "RPBE": -67.2}, "800 °C": {"r²SCAN": -44.1, "r²SCAN+rVV10": -43.9, "PBEsol": -44.0, "RPBE": -44.0}}, "under HCl and H₂": {"100 °C": {"r²SCAN": -130.7, "r²SCAN+rVV10": -130.1, "PBEsol": -130.0, "RPBE": -129.5}, "400 °C": {"r²SCAN": -74.9, "r²SCAN+rVV10": -74.6, "PBEsol": -74.5, "RPBE": -74.2}, "800 °C": {"r²SCAN": -49.0, "r²SCAN+rVV10": -48.8, "PBEsol": -48.7, "RPBE": -48.6}}}, "r²SCAN's lowest form": {"form": "The guest lies 1.67 Å from the nearest site, which is one of Ir.", "guest's nearest atoms' distances, Å": {"Ir": [2.08, 2.08, 2.08, 2.08]}, "guest's Bader charge, e": -0.28, "guest's Bader volume, Å³": 10.4, "quanta of the guest's vibrations, meV": [64, 64, 64], "relaxation volume, Å³": 23.0, "strain energy of the fixed cell, eV": 0.4, "atoms around the guest (x y z from it, Å)": "Ir 1.20 1.20 1.20; Ir -1.20 -1.20 1.20; Ir 1.20 -1.20 -1.20; Ir -1.20 1.20 -1.20; Ir 0.96 0.96 -2.91; Ir -0.96 -0.96 -2.91; Ir 0.96 -0.96 2.91; Ir -0.96 0.96 2.91; Ir -2.91 0.96 0.96; Ir 2.91 -0.96 0.96; Ir 0.96 -2.91 0.96; Ir -0.96 2.91 0.96; Ir -2.91 -0.96 -0.96; Ir 2.91 0.96 -0.96; Ir 0.96 2.91 -0.96; Ir -0.96 -2.91 -0.96"}}, "at a vacancy": {"lone vacancy's formation energy, eV": {"r²SCAN": 1.64, "r²SCAN+rVV10": 1.8, "PBEsol": 1.82, "RPBE": 1.46}, "solution energy, with the making of the vacancy, eV": {"from Cl₂ gas": {"static": {"r²SCAN": 4.39, "r²SCAN+rVV10": 4.28, "PBEsol": 4.12, "RPBE": 4.49}, "with zero-point energies": {"r²SCAN": 4.42, "r²SCAN+rVV10": 4.31, "PBEsol": 4.14, "RPBE": 4.51}}, "from HCl, leaving H₂": {"static": {"r²SCAN": 5.37, "r²SCAN+rVV10": 5.25, "PBEsol": 5.05, "RPBE": 5.4}, "with zero-point energies": {"r²SCAN": 5.36, "r²SCAN+rVV10": 5.24, "PBEsol": 5.04, "RPBE": 5.39}}}, "binding energy, eV": {"static": {"r²SCAN": 5.51, "r²SCAN+rVV10": 5.74, "PBEsol": 5.96, "RPBE": 5.21}, "with zero-point energies": {"r²SCAN": 5.56, "r²SCAN+rVV10": 5.8, "PBEsol": 6.02, "RPBE": 5.26}}, "agreement": "r²SCAN, r²SCAN+rVV10, PBEsol and RPBE put the static binding energy from 5.21 to 5.96 eV, a spread of 14% of r²SCAN's value.", "log₁₀ of the vacancies per host atom that would trap half of the guests": {"100 °C": {"r²SCAN": -76.3, "r²SCAN+rVV10": -79.5, "PBEsol": -82.4, "RPBE": -72.3}, "400 °C": {"r²SCAN": -43.0, "r²SCAN+rVV10": -44.8, "PBEsol": -46.4, "RPBE": -40.8}, "800 °C": {"r²SCAN": -27.6, "r²SCAN+rVV10": -28.7, "PBEsol": -29.8, "RPBE": -26.2}}, "log₁₀ of the solubility in this form, with vacancies in equilibrium": {"under Cl₂": {"100 °C": {"r²SCAN": -63.2, "r²SCAN+rVV10": -61.7, "PBEsol": -59.5, "RPBE": -64.5}, "400 °C": {"r²SCAN": -36.5, "r²SCAN+rVV10": -35.7, "PBEsol": -34.5, "RPBE": -37.3}, "800 °C": {"r²SCAN": -24.1, "r²SCAN+rVV10": -23.6, "PBEsol": -22.8, "RPBE": -24.6}}, "under HCl and H₂": {"100 °C": {"r²SCAN": -76.5, "r²SCAN+rVV10": -74.9, "PBEsol": -72.2, "RPBE": -76.9}, "400 °C": {"r²SCAN": -44.1, "r²SCAN+rVV10": -43.3, "PBEsol": -41.8, "RPBE": -44.4}, "800 °C": {"r²SCAN": -29.0, "r²SCAN+rVV10": -28.5, "PBEsol": -27.6, "RPBE": -29.2}}}, "in r²SCAN": {"form": "The guest is on a site of Ir, 0.59 Å from its centre.", "guest's nearest atoms' distances, Å": {"Ir": [2.34, 2.34, 2.34, 2.84, 2.84, 2.84, 2.84, 2.84, 2.84]}, "guest's Bader charge, e": -0.28, "guest's Bader volume, Å³": 12.7, "quanta of the guest's vibrations, meV": [24, 24, 33], "relaxation volume, Å³": 4.4, "strain energy of the fixed cell, eV": 0.02, "atoms around the guest (x y z from it, Å)": "Ir 1.63 1.63 -0.39; Ir -0.39 1.63 1.63; Ir 1.63 -0.39 1.63; Ir -2.31 1.61 -0.36; Ir 1.61 -2.31 -0.36; Ir -0.36 1.61 -2.31; Ir 1.61 -0.36 -2.31; Ir -0.36 -2.31 1.61; Ir -2.31 -0.36 1.61; Ir -2.26 -2.26 -0.34; Ir -0.34 -2.26 -2.26; Ir -2.26 -0.34 -2.26"}}}, "notes_on_the_results": {"doubts": ["The fixed cell holds 0.40 eV of strain with the lowest interstitial, and in a larger one its energy would probably be lower by half of that or more."]}, "run_times": ["a perfect crystal, relaxed in r²SCAN in VASP, 3 runs (1 atoms): 59 to 123 s each on 32 vCPUs (AMD EPYC, Intel Xeon).", "a perfect crystal, relaxed in PBEsol in VASP, 2 runs (1 atoms): 42 to 45 s each on 32 vCPUs (AMD EPYC).", "a perfect crystal, relaxed in RPBE in VASP, 2 runs (1 atoms): 52 to 57 s each on 32 vCPUs (AMD EPYC).", "a perfect crystal, relaxed in r²SCAN+rVV10 in VASP, 2 runs (1 atoms): 91 to 92 s each on 32 vCPUs (AMD EPYC).", "a reference gas, relaxed in r²SCAN in VASP, with its vibrations, 3 runs (2 atoms): 197 to 272 s each on 16 vCPUs (AMD EPYC).", "a reference gas, relaxed in PBEsol in VASP, with its vibrations, 3 runs (2 atoms): 118 to 195 s each on 16 vCPUs (AMD EPYC).", "a reference gas, relaxed in RPBE in VASP, with its vibrations, 3 runs (2 atoms): 90 to 118 s each on 16 vCPUs (AMD EPYC).", "a reference gas, relaxed in r²SCAN+rVV10 in VASP, with its vibrations, 3 runs (2 atoms): 550 to 918 s each on 16 vCPUs (AMD EPYC).", "single points in r²SCAN and r²SCAN+rVV10 in VASP, with Bader charges by critic2, and r²SCAN's levels on the fine mesh, 5 runs (107 to 109 atoms): 1,777 to 4,162 s each on 32 vCPUs (AMD EPYC, Intel Xeon).", "a PBEsol single point in VASP, on the coarse mesh, 5 runs (107 to 109 atoms): 671 to 937 s each on 16 vCPUs (AMD EPYC, Intel Xeon).", "a RPBE single point in VASP, on the coarse mesh, 5 runs (107 to 109 atoms): 591 to 1,195 s each on 16 vCPUs (AMD EPYC, Intel Xeon).", "a search for forms and paths with the learned potential PET-OMat-S 1.0, which only proposes structures (109 atoms): 255 s on 8 vCPUs (AMD EPYC).", "a search for forms and paths with the learned potential PET-MAD-S 1.6, which only proposes structures (109 atoms): 746 s on 8 vCPUs (AMD EPYC).", "the choice of the next runs, with any further paths from the learned potential PET-OMat-S 1.0, 3 runs: 2 s each on 4 vCPUs (AMD EPYC).", "a r²SCAN single point in VASP, to screen a proposed structure, 6 runs (108 to 109 atoms): 782 to 1,407 s each on 16 vCPUs (AMD EPYC, Intel Xeon).", "a r²SCAN relaxation in VASP, with the guest's force constants, 3 runs (108 to 109 atoms): 2,042 to 2,604 s each on 32 vCPUs (AMD EPYC, Intel Xeon).", "a r²SCAN search for a saddle in VASP, with the guest's force constants and a descent to its ends (109 atoms): 6,864 s on 32 vCPUs (AMD EPYC).", "PBEsol single points in VASP, with and without spin, 3 runs (108 to 109 atoms): 2,408 to 2,857 s each on 16 vCPUs (AMD EPYC).", "a search for single sites' forms with the learned potential PET-MAD-S 1.6, which only proposes structures (107 atoms): 290 s on 4 vCPUs (AMD EPYC).", "a search for single sites' forms with the learned potential PET-OMat-S 1.0, which only proposes structures (107 atoms): 127 s on 4 vCPUs (AMD EPYC).", "a r²SCAN relaxation in VASP (107 atoms): 1,349 s on 32 vCPUs (AMD EPYC).", "a search for the guest's forms at a vacancy with the learned potential PET-OMat-S 1.0, which only proposes structures (108 atoms): 157 s on 8 vCPUs (AMD EPYC).", "a search for the guest's forms at a vacancy with the learned potential PET-MAD-S 1.6, which only proposes structures (108 atoms): 433 s on 8 vCPUs (AMD EPYC)."]}